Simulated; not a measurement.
{"formula": "SrPdGeN", "space_group": "P4/nmm", "property": "orbital make-up of the electronic states", "method": {"name": "r²SCAN, with Löwdin's projections of the states", "program": "our DFT code", "known_error": "In our tests on 61 crystals, our DFT code and VASP agreed within 0.05 eV on a centre and 1 point on a share nine times in ten, but another choice of orbitals often changes a share by 10 to 60% of itself, and typically moves a centre by 0.1 eV, or by 0.3 for an early metal's d and 0.7 for a metal's p."}, "notes": ["Our DFT code projects the states on free atoms' orbitals, made orthogonal by Löwdin's method, and our own script averages over energy, so counts and shares are approximate.", "A shell's centre is the mean energy of the middle 80% of its filled states, over all its element's atoms, and its marks are the means around their 10% and 90% points. Its count includes its share of the bonds, so a formally empty shell has one too.", "What a shell has below the lowest energy that is counted, as in the 2s bands of N, O and F, is left out, so its count can be short.", "Energies are from the Fermi level, and states are counted down to −12 eV, or −17 for Ge 4s. A shell may have gaps between its marks, so its centre is a mean and needn't be a level. Weight in a distant band can pull a mark far out, and the centre too.", "Densities of states are of both spins, and are converged to about 5%, except beside narrow peaks and in dips. Those at the Fermi level are averaged over about 0.1 eV, so beside a steep edge they take in its tail.", "The rest of the states lies in shells that aren't named, such as most elements' outer s, or in no orbital, as between the atoms. Most metals' empty p shells aren't projected on, so their neighbours' counts and shares take in part of that weight.", "The empty d shell of Sr is projected on for the shares, and not for the counts.", "The d shell of Sr is wide enough to take in part of the neighbours' states, so its weight at the Fermi level can be too high."], "values": {"filled_shells": {"Pd 4d": {"electrons_per_atom": 9.3, "centre_eV": -3.71, "lower_mark_eV": -5.5, "upper_mark_eV": -2.2}, "Ge 4s": {"electrons_per_atom": 1.4, "centre_eV": -8.99, "lower_mark_eV": -14.6, "upper_mark_eV": -2.5}, "Ge 4p": {"electrons_per_atom": 2.4, "centre_eV": -3.88, "lower_mark_eV": -6.8, "upper_mark_eV": -0.8}, "N 2p": {"electrons_per_atom": 4.5, "centre_eV": -2.85, "lower_mark_eV": -4.8, "upper_mark_eV": -1.4}}, "states_at_the_fermi_level_per_eV_per_atom": 0.24, "mean_states_per_eV_per_atom_in_ranges_from_the_fermi_level": {"−1.5 to 0 eV": 0.24, "−0.3 to 0 eV": 0.26, "0 to 0.3 eV": 0.2, "0 to 1.5 eV": 0.26}, "shares_at_the_fermi_level_percent": {"Ge 4p": 34, "N 2p": 22, "Pd 4d": 17, "Sr 4d": 16, "Ge 4s": 4, "the rest": 7}, "states_at_the_fermi_level_per_eV_per_atom_of_its_element": {"Sr 4d": 0.15, "Pd 4d": 0.16, "Ge 4s": 0.042, "Ge 4p": 0.32, "N 2p": 0.21}}, "structure": {"origin_choice": 2, "cell": {"a": 3.956, "c": 9.17}, "sites": [["Sr", "2c", 0.25, 0.25, 0.3615], ["Pd", "2a", 0.75, 0.25, 0], ["Ge", "2c", 0.25, 0.25, 0.8322], ["N", "2c", 0.25, 0.25, 0.6363]], "relaxed_in": "r²SCAN", "starting_structure": "a guess, made by putting other elements into another crystal's structure, and relaxing or resizing it with learned potentials"}, "ground_state": {"method": "r²SCAN", "program": "our DFT code", "energy_above_hull_meV_per_atom": 0, "magnetic_order": "none"}, "notes_on_the_results": {"notes": ["Within 1.5 eV of the Fermi level the density of states, per eV and atom and averaged over about 0.1 eV, is highest (0.34) at +0.80 eV. Within 1.5 eV of the Fermi level it is lowest (0.16) at −0.95 eV."]}, "run_times": {"this_property": ["Our DFT code, r²SCAN single point with density of states, 2 runs (8 atoms, 324 k-points, 2,023-point k-mesh for the density of states): 12 to 15 s each on 16 vCPUs (AMD EPYC).", "Of these, the runs added for the analysis of the shells (methods run: r²SCAN) used 4.0 vCPU-minutes.", "Of these, the runs added for the analysis of the Fermi level (methods run: r²SCAN) used 3.2 vCPU-minutes.", "A calculation may also rest on runs that weren't added for it."]}}